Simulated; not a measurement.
{"material": "P6₃/mmc MoTe₂(0001) on P-4m2 HgCdTe₂(112) [zincblende (110)]", "family": "junctions of semiconductors and insulators", "design": {"substrate": "HgCdTe2", "film": "MoTe2", "fit": 1}, "method": "One abrupt interface between two stoichiometric slabs in vacuum, at 0 K, with the film strained to the substrate. Indices are on the axes of each space group's standard setting. Each crystal was relaxed beforehand in r²SCAN+rVV10 in VASP. The learned potential PET-MAD ranked its faces and endings, and with D3 chose the arrangement, and but for magnetic metals and some other magnets set the film's thinning and inner displacements and each slab's far face, which DFT holds as they are. r²SCAN+rVV10 in our DFT code (PAW, 480 eV, dipole correction) relaxed up to 6 Å on each side of the interface, and the same atoms of each slab alone, for up to three pairs of endings. The values are those of the pair with the highest work of separation less the cost of its two cuts, which is the potential's less what the bare slabs gain in DFT. Band edges are those of the unstrained bulk crystals in HSE06, plus any spin–orbit shift from r²SCAN in VASP, lined up by the atoms' potentials in each slab's middle, and followed to the interface along any field there.", "check_against_measurements": {"summary": "The valence offsets were compared with published measurements on 103 pairs, whatever face was measured, and the conduction offsets on 40, many of them derived from measured gaps. They were 0.91 and 0.93 eV off (root mean square). Half of the valence offsets were within 0.38 eV, but 19 missed by over 1 eV, and the worst by 3.9 eV. Sorted afterwards, those with a face that is said to be made neutral by a partly filled plane, or with a warning of a field, did no better than predicting no change, and those with a gap of over 6 eV were about 1.2 eV off. The work and the dipole are unchecked. About a fifth of the library was added after this comparison: most of its magnets, ordered alloys and semimetals, every crystal of over 24 atoms, and those with Pr, Nd or a noble gas.", "properties": {"valence offset": {"bar": "missed, with a mean error in a change of 0.92 eV, against a bar of 0.35 and 1.76 for predicting no change", "least_change_taken_as_resolved": "0.95 eV"}, "conduction offset": {"bar": "missed, with a mean error in a change of 0.70 eV, against a bar of 0.35 and 1.42 for predicting no change", "least_change_taken_as_resolved": "0.95 eV"}}}, "warnings": ["Spin–orbit coupling may close or invert HgCdTe₂'s gap, which these edges don't allow for, so they may be out by a few tenths of an eV.", "HgCdTe₂ is a small ordered cell, which stands for a crystal whose mixed atoms are usually disordered. Its gap and band edges may differ from a random one's by a few tenths of an eV.", "Nothing tests how far the two crystals would react in time, or whether this interface could be grown. Other faces, endings or oxygen contents can give very different values."], "substrate": {"formula": "HgCdTe2", "space_group": "P-4m2", "lattice_lengths_A": [4.609, 4.609, 6.555], "face": "(112)", "cells_in_the_ending": 1, "outer_planes_before_relaxing": "HgCdTe₂, HgCdTe₂ at 2.3 Å", "on_the_relaxed_bare_face": "each element's outermost atom lies at a depth of 0.0 Å for Te, 0.8 Å for Hg and 0.9 Å for Cd", "hse06_gap_eV": 0.43, "r2scan_rvv10_gap_without_spin_orbit_coupling_eV": 0.29, "spin_orbit_coupling_included": true, "bare_ionisation_energy_eV": 5.17, "bare_electron_affinity_eV": 4.74}, "film": {"formula": "MoTe2", "space_group": "P6_3/mmc", "lattice_lengths_A": [3.546, 3.546, 14.239], "face": "(0001)", "cells_in_the_ending": 1, "outer_planes_before_relaxing": "Te, Mo at 1.8 Å", "on_the_relaxed_bare_face": "each element's outermost atom lies at a depth of 0.0 Å for Te and 1.8 Å for Mo", "note": "The lattice lengths are the unstrained crystal's, and the bare levels the strained film's.", "hse06_gap_eV": 1.21, "r2scan_rvv10_gap_without_spin_orbit_coupling_eV": 0.9, "spin_orbit_coupling_included": true, "bare_ionisation_energy_eV": 5.13, "bare_electron_affinity_eV": 3.92}, "fit": "11 cells of MoTe₂(0001) on 2 of HgCdTe₂(112), with [5-4-10] along [11-1], in 120.5 Å² and 212 atoms; the film is strained by +3.5% and −2.8% in the plane and +0.0% along its normal", "values": {"valence_offset_eV": 0.02, "conduction_offset_eV": 0.79, "work_of_separation_J_per_m2": 0.21, "shortest_distance_across_A": 3.58, "interface_dipole_eV": -0.02, "alignment": "between types I and II, as the two valence edges are nearly level"}, "standard_errors": {}, "definitions": {"valence_offset_eV": "The film's valence edge less the substrate's.", "conduction_offset_eV": "The film's conduction edge less the substrate's.", "work_of_separation_J_per_m2": "The energy to part the interface into two relaxed slabs, with the film still strained.", "shortest_distance_across_A": "The shortest distance between an atom of the substrate and one of the film.", "interface_dipole_eV": "How far joining raises the film's levels against the substrate's, from where a common vacuum level puts them."}, "search": ["the learned potential PET-MAD, with D3's dispersion, relaxed 32 placings, and has a work of separation of 0.23 J/m² for this one", "HgCdTe₂ ends, before relaxing and in one cell of its face, in HgCdTe₂, HgCdTe₂ at 2.3 Å", "MoTe₂ ends, before relaxing and in one cell of its face, in Te, Mo at 1.8 Å", "HgCdTe₂'s indices are on its ordered cell's axes, and its (112) is the (110) face of its parent zincblende"], "other_endings": [], "bonding": "shortest distance across 3.58 Å (Te–Te, the film's atom first); contacts within 1.17 times their covalent radii and 0.7 Å of both atoms' shortest: none", "structure": {"cell_A": [[0.0, 9.244, 0.0], [-13.036, 0.0, 0.0], [0.0, 0.0, 64.0]], "symbols": "Te Hg Cd Te Te Hg Cd Te Te Hg Cd Te Te Hg Cd Te Te Hg Cd Te Te Hg Cd Te Te Hg Cd Te Te Hg Cd Te Te Hg Cd Te Te Hg Cd Te Te Hg Cd Te Te Hg Cd Te Te Hg Cd Te Te Hg Cd Te Te Hg Cd Te Te Hg Cd Te Te Hg Cd Te Te Hg Cd Te Te Hg Cd Te Te Hg Cd Te Te Mo Te Te Mo Te Te Mo Te Te Mo Te Te Mo Te Te Mo Te Te Mo Te Te Mo Te Te Mo Te Te Mo Te Te Mo Te Te Mo Te Te Mo Te Te Mo Te Te Mo Te Te Mo Te Te Mo Te Te Mo Te Te Mo Te Te Mo Te Te Mo Te Te Mo Te Te Mo Te Te Mo Te Te Mo Te Te Mo Te Te Mo Te Te Mo Te Te Mo Te Te Mo Te Te Mo Te Te Mo Te Te Mo Te Te Mo Te Te Mo Te Te Mo Te Te Mo Te Te Mo Te Te Mo Te Te Mo Te Te Mo Te Te Mo Te Te Mo Te Te Mo Te", "substrate_atoms": 80, "positions_from_the_learned_potential_A": [[-1.75, 6.88, 7.25], [-6.97, 9.22, 8.07], [-6.96, 4.57, 8.1], [-1.79, 2.28, 7.3], [-4.81, 4.58, 9.85], [-3.11, 6.88, 9.69], [-3.2, 2.25, 9.74], [-4.84, 9.18, 9.85], [-1.63, 2.23, 12.11], [-6.52, 4.54, 12.12], [-6.52, 9.17, 12.12], [-1.63, 6.86, 12.12], [-4.89, 9.17, 14.42], [-3.26, 2.25, 14.43], [-3.26, 6.87, 14.43], [-4.89, 4.56, 14.43], [-1.63, 6.88, 16.74], [-6.52, 9.19, 16.74], [-6.52, 4.57, 16.74], [-1.63, 2.26, 16.75], [-4.89, 4.58, 19.05], [-3.26, 6.89, 19.05], [-3.26, 2.27, 19.05], [-4.89, 9.21, 19.06], [-1.63, 2.28, 21.36], [-6.52, 4.6, 21.36], [-6.52, 9.22, 21.36], [-1.63, 6.91, 21.37], [-4.89, 9.23, 23.67], [-3.26, 2.3, 23.67], [-3.26, 6.92, 23.67], [-4.89, 4.61, 23.68], [-1.57, 6.91, 25.94], [-6.39, 9.2, 26.07], [-6.46, 4.61, 26.04], [-1.62, 2.29, 25.99], [-5.05, 4.64, 28.5], [-3.65, 6.92, 27.74], [-3.7, 2.32, 27.8], [-5.01, 9.22, 28.52], [-8.26, 6.88, 7.25], [-0.45, 9.22, 8.07], [-0.44, 4.57, 8.1], [-8.31, 2.28, 7.3], [-11.33, 4.58, 9.85], [-9.63, 6.88, 9.69], [-9.72, 2.25, 9.74], [-11.36, 9.18, 9.85], [-8.15, 2.23, 12.11], [-13.04, 4.54, 12.12], [-13.04, 9.17, 12.12], [-8.15, 6.86, 12.12], [-11.41, 9.17, 14.42], [-9.78, 2.25, 14.43], [-9.78, 6.87, 14.43], [-11.41, 4.56, 14.43], [-8.15, 6.88, 16.74], [-13.04, 9.19, 16.74], [-13.04, 4.57, 16.74], [-8.15, 2.26, 16.75], [-11.41, 4.58, 19.05], [-9.78, 6.89, 19.05], [-9.78, 2.27, 19.05], [-11.41, 9.21, 19.06], [-8.15, 2.28, 21.36], [-13.04, 4.6, 21.36], [-13.04, 9.22, 21.36], [-8.15, 6.91, 21.37], [-11.41, 9.23, 23.67], [-9.78, 2.3, 23.67], [-9.78, 6.92, 23.67], [-11.41, 4.61, 23.68], [-8.12, 6.91, 25.98], [-12.94, 0.0, 26.03], [-12.99, 4.58, 26.03], [-8.07, 2.27, 25.96], [-11.57, 4.52, 28.47], [-10.23, 6.85, 27.78], [-10.18, 2.24, 27.73], [-11.58, 9.2, 28.46], [-2.1, 1.02, 56.75], [-0.53, 2.4, 54.96], [-2.1, 1.02, 53.17], [-0.56, 2.37, 49.68], [-2.14, 1.0, 47.89], [-0.57, 2.37, 46.1], [-2.13, 1.0, 42.57], [-0.56, 2.38, 40.78], [-2.13, 1.0, 38.98], [-0.59, 2.34, 35.5], [-2.15, 0.96, 33.7], [-0.57, 2.34, 31.91], [-4.47, 3.54, 56.75], [-2.9, 4.92, 54.96], [-4.47, 3.54, 53.17], [-2.94, 4.89, 49.68], [-4.51, 3.52, 47.89], [-2.94, 4.9, 46.1], [-4.5, 3.52, 42.57], [-2.93, 4.9, 40.78], [-4.5, 3.52, 38.98], [-2.95, 4.86, 35.49], [-4.52, 3.49, 33.7], [-2.94, 4.86, 31.9], [-3.29, 6.9, 56.75], [-1.72, 8.28, 54.96], [-3.29, 6.91, 53.17], [-1.75, 8.26, 49.68], [-3.32, 6.88, 47.89], [-1.75, 8.26, 46.1], [-3.32, 6.88, 42.57], [-1.74, 8.26, 40.78], [-3.32, 6.88, 38.98], [-1.78, 8.22, 35.5], [-3.34, 6.84, 33.7], [-1.76, 8.22, 31.9], [-8.03, 2.7, 56.75], [-6.46, 4.08, 54.96], [-8.03, 2.7, 53.17], [-6.49, 4.05, 49.68], [-8.06, 2.68, 47.89], [-6.49, 4.06, 46.1], [-8.06, 2.68, 42.57], [-6.48, 4.06, 40.78], [-8.06, 2.68, 38.98], [-6.5, 4.01, 35.49], [-8.09, 2.63, 33.72], [-6.53, 4.0, 31.93], [-6.84, 6.06, 56.75], [-5.27, 7.44, 54.96], [-6.84, 6.07, 53.17], [-5.31, 7.42, 49.68], [-6.88, 6.04, 47.89], [-5.31, 7.42, 46.1], [-6.87, 6.04, 42.57], [-5.3, 7.42, 40.78], [-6.87, 6.04, 38.98], [-5.32, 7.38, 35.48], [-6.9, 5.99, 33.7], [-5.33, 7.36, 31.91], [-5.66, 0.18, 56.75], [-4.09, 1.56, 54.96], [-5.66, 0.18, 53.17], [-4.12, 1.53, 49.68], [-5.69, 0.16, 47.89], [-4.12, 1.53, 46.1], [-5.69, 0.16, 42.57], [-4.11, 1.54, 40.78], [-5.69, 0.16, 38.98], [-4.14, 1.5, 35.48], [-5.71, 0.12, 33.69], [-4.13, 1.5, 31.91], [-11.58, 1.86, 56.75], [-10.01, 3.24, 54.96], [-11.58, 1.86, 53.17], [-10.05, 3.21, 49.68], [-11.62, 1.84, 47.89], [-10.05, 3.21, 46.1], [-11.61, 1.84, 42.57], [-10.04, 3.22, 40.78], [-11.61, 1.84, 38.98], [-10.06, 3.18, 35.5], [-11.63, 1.81, 33.72], [-10.06, 3.16, 31.92], [-10.4, 5.22, 56.75], [-8.83, 6.6, 54.96], [-10.4, 5.22, 53.17], [-8.86, 6.58, 49.68], [-10.43, 5.2, 47.89], [-8.86, 6.58, 46.1], [-10.43, 5.2, 42.57], [-8.85, 6.58, 40.78], [-10.43, 5.2, 38.98], [-8.88, 6.53, 35.5], [-10.45, 5.16, 33.7], [-8.88, 6.53, 31.9], [-9.21, 8.58, 56.75], [-7.64, 0.72, 54.96], [-9.21, 8.59, 53.17], [-7.68, 0.69, 49.68], [-9.25, 8.56, 47.89], [-7.68, 0.69, 46.1], [-9.24, 8.56, 42.57], [-7.67, 0.7, 40.78], [-9.24, 8.57, 38.98], [-7.68, 0.65, 35.5], [-9.25, 8.51, 33.72], [-7.7, 0.65, 31.91], [-0.92, 4.38, 56.75], [-12.38, 5.76, 54.96], [-0.92, 4.38, 53.17], [-12.42, 5.74, 49.68], [-0.95, 4.36, 47.89], [-12.42, 5.74, 46.1], [-0.95, 4.36, 42.57], [-12.41, 5.74, 40.78], [-0.95, 4.36, 38.98], [-12.43, 5.69, 35.5], [-0.97, 4.32, 33.71], [-12.44, 5.71, 31.93], [-12.77, 7.74, 56.75], [-11.2, 9.12, 54.96], [-12.77, 7.75, 53.17], [-11.23, 9.1, 49.68], [-12.8, 7.72, 47.89], [-11.23, 9.1, 46.1], [-12.8, 7.72, 42.57], [-11.22, 9.1, 40.78], [-12.8, 7.72, 38.98], [-11.24, 9.06, 35.51], [-12.83, 7.68, 33.73], [-11.24, 9.05, 31.98]], "relaxed_positions_A": [[-1.75, 6.88, 7.25], [-6.97, 9.22, 8.07], [-6.96, 4.57, 8.1], [-1.79, 2.28, 7.3], [-4.81, 4.58, 9.85], [-3.11, 6.88, 9.69], [-3.2, 2.25, 9.74], [-4.84, 9.18, 9.85], [-1.63, 2.23, 12.11], [-6.52, 4.54, 12.12], [-6.52, 9.17, 12.12], [-1.63, 6.86, 12.12], [-4.89, 9.17, 14.42], [-3.26, 2.25, 14.43], [-3.26, 6.87, 14.43], [-4.89, 4.56, 14.43], [-1.63, 6.88, 16.74], [-6.52, 9.19, 16.74], [-6.52, 4.57, 16.74], [-1.63, 2.26, 16.75], [-4.89, 4.58, 19.05], [-3.26, 6.89, 19.05], [-3.26, 2.27, 19.05], [-4.89, 9.21, 19.06], [-1.63, 2.28, 21.36], [-6.52, 4.6, 21.36], [-6.52, 9.22, 21.36], [-1.63, 6.91, 21.37], [-4.89, 9.23, 23.67], [-3.26, 2.3, 23.67], [-3.26, 6.92, 23.67], [-4.89, 4.61, 23.68], [-1.57, 6.92, 25.93], [-6.39, 9.19, 26.08], [-6.47, 4.61, 26.05], [-1.61, 2.29, 25.96], [-5.05, 4.65, 28.48], [-3.69, 6.93, 27.71], [-3.72, 2.32, 27.76], [-5.02, 9.23, 28.5], [-8.26, 6.88, 7.25], [-0.45, 9.22, 8.07], [-0.44, 4.57, 8.1], [-8.31, 2.28, 7.3], [-11.33, 4.58, 9.85], [-9.63, 6.88, 9.69], [-9.72, 2.25, 9.74], [-11.36, 9.18, 9.85], [-8.15, 2.23, 12.11], [-13.04, 4.54, 12.12], [-13.04, 9.17, 12.12], [-8.15, 6.86, 12.12], [-11.41, 9.17, 14.42], [-9.78, 2.25, 14.43], [-9.78, 6.87, 14.43], [-11.41, 4.56, 14.43], [-8.15, 6.88, 16.74], [-13.04, 9.19, 16.74], [-13.04, 4.57, 16.74], [-8.15, 2.26, 16.75], [-11.41, 4.58, 19.05], [-9.78, 6.89, 19.05], [-9.78, 2.27, 19.05], [-11.41, 9.21, 19.06], [-8.15, 2.28, 21.36], [-13.04, 4.6, 21.36], [-13.04, 9.22, 21.36], [-8.15, 6.91, 21.37], [-11.41, 9.23, 23.67], [-9.78, 2.3, 23.67], [-9.78, 6.92, 23.67], [-11.41, 4.61, 23.68], [-8.12, 6.91, 25.96], [-12.95, 0.0, 26.04], [-13.0, 4.59, 26.03], [-8.06, 2.27, 25.93], [-11.56, 4.52, 28.44], [-10.27, 6.86, 27.75], [-10.19, 2.24, 27.69], [-11.58, 9.21, 28.45], [-2.12, 1.01, 56.77], [-0.55, 2.39, 54.99], [-2.12, 1.02, 53.2], [-0.58, 2.37, 49.71], [-2.15, 0.99, 47.92], [-0.58, 2.37, 46.12], [-2.15, 0.99, 42.59], [-0.57, 2.37, 40.8], [-2.15, 1.0, 39.01], [-0.58, 2.33, 35.52], [-2.14, 0.96, 33.72], [-0.57, 2.33, 31.93], [-4.49, 3.54, 56.77], [-2.92, 4.91, 54.99], [-4.49, 3.54, 53.2], [-2.95, 4.89, 49.71], [-4.52, 3.51, 47.92], [-2.95, 4.89, 46.12], [-4.52, 3.52, 42.59], [-2.94, 4.89, 40.8], [-4.52, 3.52, 39.01], [-2.95, 4.86, 35.51], [-4.52, 3.49, 33.72], [-2.93, 4.86, 31.93], [-3.3, 6.9, 56.77], [-1.73, 8.27, 54.99], [-3.3, 6.9, 53.2], [-1.77, 8.25, 49.71], [-3.34, 6.87, 47.92], [-1.77, 8.25, 46.12], [-3.33, 6.88, 42.59], [-1.76, 8.25, 40.8], [-3.33, 6.88, 39.01], [-1.78, 8.22, 35.52], [-3.33, 6.84, 33.72], [-1.75, 8.22, 31.93], [-8.05, 2.7, 56.77], [-6.47, 4.07, 54.99], [-8.05, 2.7, 53.2], [-6.51, 4.05, 49.71], [-8.08, 2.67, 47.92], [-6.51, 4.05, 46.12], [-8.07, 2.68, 42.59], [-6.5, 4.05, 40.8], [-8.07, 2.68, 39.01], [-6.5, 4.01, 35.51], [-8.08, 2.62, 33.74], [-6.53, 3.99, 31.95], [-6.86, 6.06, 56.77], [-5.29, 7.43, 54.99], [-6.86, 6.06, 53.2], [-5.32, 7.41, 49.71], [-6.89, 6.03, 47.92], [-5.32, 7.41, 46.12], [-6.89, 6.04, 42.59], [-5.32, 7.41, 40.8], [-6.89, 6.04, 39.01], [-5.32, 7.37, 35.5], [-6.9, 5.99, 33.72], [-5.32, 7.36, 31.94], [-5.68, 0.17, 56.77], [-4.1, 1.55, 54.99], [-5.68, 0.18, 53.2], [-4.14, 1.53, 49.71], [-5.71, 0.15, 47.92], [-4.14, 1.53, 46.12], [-5.7, 0.15, 42.59], [-4.13, 1.53, 40.8], [-5.7, 0.16, 39.01], [-4.13, 1.49, 35.5], [-5.7, 0.12, 33.71], [-4.12, 1.51, 31.94], [-11.6, 1.86, 56.77], [-10.03, 3.23, 54.99], [-11.6, 1.86, 53.2], [-10.06, 3.21, 49.71], [-11.63, 1.83, 47.92], [-10.06, 3.21, 46.12], [-11.63, 1.84, 42.59], [-10.06, 3.21, 40.8], [-11.63, 1.84, 39.01], [-10.06, 3.18, 35.52], [-11.63, 1.81, 33.74], [-10.05, 3.16, 31.95], [-10.42, 5.22, 56.77], [-8.85, 6.59, 54.99], [-10.42, 5.22, 53.2], [-8.88, 6.57, 49.71], [-10.45, 5.19, 47.92], [-8.88, 6.57, 46.12], [-10.44, 5.2, 42.59], [-8.87, 6.57, 40.8], [-10.44, 5.2, 39.01], [-8.87, 6.52, 35.52], [-10.44, 5.16, 33.72], [-8.87, 6.53, 31.92], [-9.23, 8.58, 56.77], [-7.66, 0.71, 54.99], [-9.23, 8.58, 53.2], [-7.69, 0.69, 49.71], [-9.26, 8.56, 47.92], [-7.69, 0.69, 46.12], [-9.26, 8.56, 42.59], [-7.69, 0.69, 40.8], [-9.26, 8.56, 39.01], [-7.67, 0.64, 35.52], [-9.24, 8.51, 33.74], [-7.69, 0.65, 31.93], [-0.93, 4.38, 56.77], [-12.4, 5.75, 54.99], [-0.93, 4.38, 53.2], [-12.43, 5.73, 49.71], [-0.97, 4.35, 47.92], [-12.43, 5.73, 46.12], [-0.96, 4.36, 42.59], [-12.43, 5.73, 40.8], [-0.96, 4.36, 39.01], [-12.43, 5.69, 35.52], [-0.96, 4.32, 33.73], [-12.44, 5.72, 31.96], [-12.79, 7.74, 56.77], [-11.22, 9.12, 54.99], [-12.79, 7.74, 53.2], [-11.25, 9.09, 49.71], [-12.82, 7.72, 47.92], [-11.25, 9.09, 46.12], [-12.81, 7.72, 42.59], [-11.24, 9.09, 40.8], [-12.81, 7.72, 39.01], [-11.23, 9.06, 35.53], [-12.83, 7.69, 33.75], [-11.23, 9.05, 32.0]], "largest_force_eV_per_A": 0.047}, "run_times": ["structure search with the learned potential PET-MAD and D3 (212 atoms): 273 s on 16 vCPUs (AMD EPYC).", "r²SCAN+rVV10 potentials and edges of a bulk crystal in our DFT code, 2 runs (4 to 6 atoms): 4 s each on 16 vCPUs (AMD EPYC).", "HSE06 band edges of a bulk crystal in our DFT code, 2 runs (4 to 6 atoms): 8 to 31 s each on 16 vCPUs (AMD EPYC, Intel Xeon).", "r²SCAN+rVV10 relaxation of a slab in our DFT code, 3 runs (80 to 212 atoms): 32 to 799 s each on 16 vCPUs (AMD EPYC).", "r²SCAN+rVV10 single point of a slab in our DFT code, 3 runs (80 to 212 atoms): 31 to 456 s each on 16 vCPUs (AMD EPYC)."]}